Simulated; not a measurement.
{"series": "Adsorption of Ta(NMe2)5 on H-ended Si", "what_changes": "the face", "about": "These values are gathered from the members' own records, and the series may have further members that aren't given here. A pair of members is compared in the methods that have both. The methods disagree on it if two put it in opposite orders, each by more than any stated margin, and it's otherwise too close to tell if one is within that margin. Signs are counted likewise. A percentage is null where the mean size is within the margin. Agreement between methods doesn't show that they're right.", "quantities": [{"quantity": "adsorption energy, in eV", "methods_and_checks": ["Plane-wave PAW DFT, with one adsorbate in a periodic slab's cell. A learned potential proposed the poses, r²SCAN+rVV10 relaxed the best, and the other functionals took its lowest structure, which they relaxed again on metals and left as it was elsewhere, so another form may be lower in them. Each value is for the lowest structure found in which the adsorbate stays whole, counted from the clean slab and the free adsorbate, and is negative for binding. A member that reacted in every start, or in effect in its lowest structure, is missing. Reactions weren't searched for and no barrier was calculated, so a member with no remark on a lower product may be only metastable too. Members can also differ in their cell, as each one's coverage shows, and unlike surfaces in their slab's thickness and in how fully they're ended."], "members": [{"member": "Si(100)-(2×1), with one H on each dimer atom", "note": "0.8 per nm²; no bond to the surface; its class is unchecked against measurements", "r²SCAN+rVV10": -0.78, "rev-vdW-DF2": -0.75, "RPBE-D3": -0.73, "HSE06-D3": -0.95, "ωB97M-V": -0.97}, {"member": "Si(110), with one H on each top Si atom", "note": "0.8 per nm²; no bond to the surface; its class is unchecked against measurements", "r²SCAN+rVV10": -0.65, "rev-vdW-DF2": -0.66, "RPBE-D3": -0.64, "HSE06-D3": -0.79, "ωB97M-V": -0.8}, {"member": "Si(111), with one H on each top Si atom", "note": "0.9 per nm²; no bond to the surface; its class is unchecked against measurements", "r²SCAN+rVV10": -0.57, "rev-vdW-DF2": -0.6, "RPBE-D3": -0.6, "HSE06-D3": -0.77, "ωB97M-V": -0.73}], "agreement": {"margin": 0.05, "all methods": {"on_each_member's_sign": {"agree": 3, "disagree": 0}, "on_each_pair's_order": {"agree": 2, "disagree": 0, "too_close_to_tell": 1}}, "rev-vdW-DF2 against r²SCAN+rVV10": {"on_each_member's_sign": {"agree": 3, "disagree": 0}, "on_each_pair's_order": {"agree": 3, "disagree": 0}, "mean_difference": -0.00333, "mean_absolute_difference_as_percent_of_the_mean_size": 3.5, "mean_absolute_difference_in_changes_between_members_as_percent_of_their_mean_size": 28.6}, "RPBE-D3 against r²SCAN+rVV10": {"on_each_member's_sign": {"agree": 3, "disagree": 0}, "on_each_pair's_order": {"agree": 2, "disagree": 0, "too_close_to_tell": 1}, "mean_difference": 0.01, "mean_absolute_difference_as_percent_of_the_mean_size": 4.5, "mean_absolute_difference_in_changes_between_members_as_percent_of_their_mean_size": 38.1}, "HSE06-D3 against r²SCAN+rVV10": {"on_each_member's_sign": {"agree": 3, "disagree": 0}, "on_each_pair's_order": {"agree": 2, "disagree": 0, "too_close_to_tell": 1}, "mean_difference": -0.17, "mean_absolute_difference_as_percent_of_the_mean_size": 25.5, "mean_absolute_difference_in_changes_between_members_as_percent_of_their_mean_size": 28.6}, "ωB97M-V against r²SCAN+rVV10": {"on_each_member's_sign": {"agree": 3, "disagree": 0}, "on_each_pair's_order": {"agree": 3, "disagree": 0}, "mean_difference": -0.167, "mean_absolute_difference_as_percent_of_the_mean_size": 25.0, "mean_absolute_difference_in_changes_between_members_as_percent_of_their_mean_size": 19.0}}}]}